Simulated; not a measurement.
{"subject": "A substitution in water: the Si–O bond of Si(CH₃)₃–OH, attacked in water by water, with 3 further water molecules", "context": "The cluster is a free molecule that stands for one site of a low-k organosilicate, with no lattice to hold it. The etchant is met in rinses and every aqueous bath. Clusters and etchants are crossed systematically, so this needn't be a workable etch, and one step's rate isn't a film's etch rate.", "cluster_smiles": "C[Si:1](C)(C)[OH:2]", "etchant_smiles": "[OH2:3]", "numbered_atoms": "1 is the centre, 2 leaves it, and 3 or an atom like it attacks. Protons on N, O, S and halogens are free to move, so the names are of the starting forms.", "total_charge": 0, "method": {"search": "A learned potential (OrbMol-v2), with a correction for the solvent that we fitted to DFT, searched at random for the complexes, intermediates and saddles, with protons passing directly or by way of the other molecules. It kept only paths on which the named etchant breaks the named bond, though a water may bind the centre too, and which leave the cluster's other bonds whole. So an attack by another of the molecules, on another bond or on a capping group may be faster. Most of that search ran on a quicker network that we taught to copy the potential, which then refined the lowest. All structures are closed shells, so no path by way of radicals, or of the solid's own electrons and holes, was searched.", "structures_and_vibrations": "B3LYP-D4 in PySCF, in a C-PCM continuum of water with SMD's radii (but at least 2 Å for metals), then converged the lowest candidates, followed each saddle downhill to both its ends by relaxations in short steps, and gave the vibrations, by differences of its forces. Its basis is def2-SVP on H to F, and def2-TZVP on heavier atoms without the main groups' f functions, with diffuse functions on N, chalcogens and halogens. Every structure, vibration and energy here is from DFT or beyond. ", "energies": "Final energies are single points by PySCF, in the def2-TZVPD basis with density fitting, in SMD's continuum of water at 25 °C, with SMD18's radii for Br and I and at least 2 Å for each metal. Elements past Kr have def2's scalar-relativistic core potentials, and there is no other relativity, no spin–orbit coupling and no counterpoise correction. The second continuum is C-PCM, with 1.2 times the van der Waals radii (1.32 Å for H, and at least 2.4 Å for metals) and no surface tensions. The values in a vacuum are on the same structures. There most ions with two or more negative charges don't bind their last electrons, which only the basis holds in. CCSD(T) is a composite estimate of its basis limit in a vacuum, with ωB97M-V's solvation energy added: Hartree–Fock in quadruple zeta, MP2's correlation extrapolated from triple and quadruple zeta (both by PySCF), and Psi4's DLPNO-CCSD(T) less its local MP2 in triple zeta, with its normal cut-offs, but for a tight one on pairs and looser ones on triples. The bases are jun-cc-pV(n+d)Z for H, B to F and Al to Cl, cc-pwCVnZ for the d block, and aug-cc-pwCVnZ less its highest diffuse shell for the heavier p block, with core potentials from Cu on. The d block's outer cores and the heavier p block's d shells are correlated, and other cores are frozen. On 14 small reactions of ours, the local approximation was 0.014 eV (0.6% of their mean size) from canonical CCSD(T) on average, and at most 0.04 eV (3%), and bound every complex a little too weakly.", "charges_and_bond_orders": "Charges, Wiberg's bond orders (both in intrinsic atomic orbitals) and frontier levels are ωB97M-V's in SMD. Atoms are numbered by their lines in that point's own structure, and angles are in degrees.", "free_energies": "A free energy adds to each method's energy the zero-point and thermal terms of a rigid rotor and harmonic oscillator, with Grimme's free-rotor entropy for soft modes, at 1 mol/L. Each state is the lowest arrangement that was found for it, with no symmetry number or entropy of conformers, so values are for one bond. Changes of conformer and of hydrogen bonds, the moves of protons away from an intermediate's centre or within the reactants' and products' complexes, and a metal's uptake of water are all taken to be fast.", "barriers_and_rates": "The barrier is the largest rise in free energy along the path, from the separate reactants, their complex, or any intermediate that is reached before that rise's top. B3LYP-D4, with estimated thermal terms, judges which minima off the path are so reached. But where such a minimum seemed deep enough to raise the barrier, and its way in lay within about 30 kJ/mol of that top, ωB97M-V at 25 °C settles it for all methods. Every method's barrier is along the path that is lowest by ωB97M-V, which needn't be its own lowest. Rates are Eyring's, with no tunnelling or recrossing. The continuum is that of pure water at 25 °C at every temperature, which is a rough stand-in for a hot or concentrated bath, and its own entropy is counted in the energy. Bringing molecules together costs a gas's entropy here, so a barrier from the separate reactants probably grows too fast with temperature, by roughly 15 kJ/mol in 100 K, and these rates give no reliable activation energy."}, "known_errors": "These calculations missed their check against measurements, in every method. On 31 measured rates of molecules in water, ωB97M-V's barriers are 13 kJ/mol (17%) off on average, which is over a hundredfold in rate. It orders 49 of 53 clearly different pairs of molecules' rates rightly, but its differences are about as far off as the measured ones are large. Against 19 etch rates of Si, Ge and their compounds, each taken as one site's barrier, it's 27 kJ/mol (30%) off, and orders only 16 of 21 clear pairs rightly, so it doesn't predict selectivities. Its 22 activation energies are 30 kJ/mol (51%) too low on average. No molecule tested an oxidation, fluoride's attack on Si, or any bond of Si or Ge but Si–O, and nothing tested HfO₂, ZrO₂, a low-k film or any III–V compound but AlN. For Si–O bonds, ωB97M-V's barriers are 13 kJ/mol (19%) too high on average for four methylsiloxanes with H₃O⁺ and OH⁻, but 30 (30%) too low against six etch rates of silica. In our own tests, three new searches in place of the one, with an earlier and less thorough way of following them up, moved 102 barriers by 4 kJ/mol (6%) on average, 13 of them by over 10, and by at most 26. Converging and vibrating the structures again in a triple-zeta basis on every atom moved 21 smaller cases' barriers by 1.2 kJ/mol (1.4%) on average, and by at most 4. The forces leave out the grid's response. Adding it, on a finer grid, moved 34 structures' free energies by 0.3 kJ/mol on average (0.4% of a typical barrier), and by at most 3.", "separate_reactants": {"about": "The zero of every level is the cluster alone at 1 mol/L, and the etchant together with its waters at 13.8 mol/L, which is pure water's 55.3 shared among such clusters, each in the continuum.", "cluster": {"centre": "Si2", "centre's_charge": 1.61, "centre's_neighbours": [{"atoms": "Si2–O5", "group": "OH, which leaves", "length_ang": 1.684, "bond_order": 0.73, "charge": -0.92, "hydrogen_bonds_accepted": 0}, {"atoms": "Si2–C1", "group": "CH₃", "length_ang": 1.867, "bond_order": 0.82, "charge": -0.92, "angle_from_the_leaving_atom": 109}, {"atoms": "Si2–C3", "group": "CH₃", "length_ang": 1.862, "bond_order": 0.84, "charge": -0.91, "angle_from_the_leaving_atom": 104}, {"atoms": "Si2–C4", "group": "CH₃", "length_ang": 1.867, "bond_order": 0.82, "charge": -0.92, "angle_from_the_leaving_atom": 109}], "highest_filled_eV": -10.185, "lowest_empty_eV": 0.965}, "etchant_with_its_waters": {"molecules": "4 H₂O", "highest_filled_eV": -11.552}}, "mechanism": "direct: no adduct of the new group was found to lie on the path", "lowest_path_found": [{"point": "the reactants' complex", "molecules": "SiC₃H₁₀O + 4 H₂O", "free_energy_at_25_C_kJ_per_mol": {"ωB97M-V": 17.1, "PBE0-D3(BJ)": 12.8, "r²SCAN-D4": 13.1, "LC-ωPBE-D3(BJ)": 16.6, "CCSD(T)": 18.8, "ωB97M-V in C-PCM": 16.4}, "energy_without_thermal_terms_by_ωB97M-V_kJ_per_mol": -27.4, "centre": "Si2", "centre's_charge": 1.59, "centre's_neighbours": [{"atoms": "Si2–O5", "group": "OH, which leaves", "length_ang": 1.682, "bond_order": 0.72, "charge": -0.9, "hydrogen_bonds_accepted": 1}, {"atoms": "Si2–C1", "group": "CH₃", "length_ang": 1.863, "bond_order": 0.84, "charge": -0.91, "angle_from_the_leaving_atom": 105}, {"atoms": "Si2–C3", "group": "CH₃", "length_ang": 1.867, "bond_order": 0.83, "charge": -0.91, "angle_from_the_leaving_atom": 109}, {"atoms": "Si2–C4", "group": "CH₃", "length_ang": 1.868, "bond_order": 0.81, "charge": -0.92, "angle_from_the_leaving_atom": 109}]}, {"point": "saddle 1", "what": "Between the two ends of its descents, Si2–O6 forms, Si2–O5 breaks, H21 moves from O6 to O8, H22 moves from O7 to O9, H25 moves from O8 to O7 and H26 moves from O9 to O5.", "unstable_mode_per_cm": "112i", "that_mode_mostly_changes": ["O7–H22", "O9–H26", "Si2–O6", "Si2–O5"], "free_energy_at_25_C_kJ_per_mol": {"ωB97M-V": 155.2, "PBE0-D3(BJ)": 153.4, "r²SCAN-D4": 144.3, "LC-ωPBE-D3(BJ)": 156.1, "CCSD(T)": 170.8, "ωB97M-V in C-PCM": 161.6}, "energy_without_thermal_terms_by_ωB97M-V_kJ_per_mol": 107.2, "centre": "Si2", "centre's_charge": 1.5, "centre's_neighbours": [{"atoms": "Si2–O5", "group": "OH₂, which leaves", "length_ang": 1.963, "bond_order": 0.38, "charge": -0.72, "hydrogen_bonds_accepted": 0}, {"atoms": "Si2–C1", "group": "CH₃", "length_ang": 1.875, "bond_order": 0.86, "charge": -0.88, "angle_from_the_leaving_atom": 90}, {"atoms": "Si2–C3", "group": "CH₃", "length_ang": 1.864, "bond_order": 0.87, "charge": -0.89, "angle_from_the_leaving_atom": 97}, {"atoms": "Si2–C4", "group": "CH₃", "length_ang": 1.876, "bond_order": 0.86, "charge": -0.88, "angle_from_the_leaving_atom": 89}, {"atoms": "Si2–O6", "group": "OH₂", "length_ang": 2.115, "bond_order": 0.29, "charge": -0.72, "hydrogen_bonds_accepted": 0, "angle_from_the_leaving_atom": 171}], "other_changing_bonds": [{"atoms": "O5–H26", "length_ang": 1.049, "bond_order": 0.62}, {"atoms": "O7–H22", "length_ang": 1.418, "bond_order": 0.28}, {"atoms": "O7–H25", "length_ang": 1.546, "bond_order": 0.21}, {"atoms": "O8–H21", "length_ang": 1.633, "bond_order": 0.15}, {"atoms": "O8–H25", "length_ang": 1.035, "bond_order": 0.65}, {"atoms": "O9–H22", "length_ang": 1.081, "bond_order": 0.58}, {"atoms": "O9–H26", "length_ang": 1.488, "bond_order": 0.22}]}, {"point": "the products' complex", "molecules": "SiC₃H₁₀O + 4 H₂O", "free_energy_at_25_C_kJ_per_mol": {"ωB97M-V": 15.5, "PBE0-D3(BJ)": 11.1, "r²SCAN-D4": 11.6, "LC-ωPBE-D3(BJ)": 15.0, "CCSD(T)": 17.3, "ωB97M-V in C-PCM": 14.5}, "energy_without_thermal_terms_by_ωB97M-V_kJ_per_mol": -27.2, "centre": "Si2", "centre's_charge": 1.59, "centre's_neighbours": [{"atoms": "Si2–O5", "group": "OH₂, which leaves", "length_ang": 4.651, "bond_order": 0, "charge": -0.79, "hydrogen_bonds_accepted": 1}, {"atoms": "Si2–C1", "group": "CH₃", "length_ang": 1.863, "bond_order": 0.84, "charge": -0.91}, {"atoms": "Si2–C3", "group": "CH₃", "length_ang": 1.868, "bond_order": 0.81, "charge": -0.92}, {"atoms": "Si2–C4", "group": "CH₃", "length_ang": 1.867, "bond_order": 0.82, "charge": -0.91}, {"atoms": "Si2–O7", "group": "OH", "length_ang": 1.682, "bond_order": 0.73, "charge": -0.9, "hydrogen_bonds_accepted": 1}]}], "barrier": {"at_25_C_kJ_per_mol": {"ωB97M-V": 155.2, "PBE0-D3(BJ)": 153.4, "r²SCAN-D4": 144.3, "LC-ωPBE-D3(BJ)": 156.1, "CCSD(T)": 170.8, "ωB97M-V in C-PCM": 161.6}, "range_over_the_methods_kJ_per_mol": 26.5, "that_range_as_percent_of_ωB97M-V's_barrier": 17, "by_ωB97M-V_it_runs": "from the separate reactants to saddle 1", "its_parts_by_ωB97M-V_kJ_per_mol": {"energy_in_a_vacuum": 123.2, "the_continuum": -16.0, "zero_point_energy": 1.7, "thermal_enthalpy": -3.6, "minus_T_times_entropy": 49.9}, "the_same_rise_by_the_structures'_B3LYP-D4_kJ_per_mol": 157.3}, "rates": [{"celsius": 25, "barrier_by_ωB97M-V_kJ_per_mol": 155.2, "log10_of_the_rate_per_second_in_pure_water": {"ωB97M-V": -14.4, "PBE0-D3(BJ)": -14.1, "r²SCAN-D4": -12.5, "LC-ωPBE-D3(BJ)": -14.6, "CCSD(T)": -17.1, "ωB97M-V in C-PCM": -15.5}}, {"celsius": 80, "barrier_by_ωB97M-V_kJ_per_mol": 164.9, "log10_of_the_rate_per_second_in_pure_water": {"ωB97M-V": -11.5, "PBE0-D3(BJ)": -11.3, "r²SCAN-D4": -9.9, "LC-ωPBE-D3(BJ)": -11.7, "CCSD(T)": -13.8, "ωB97M-V in C-PCM": -12.5}}, {"celsius": 160, "barrier_by_ωB97M-V_kJ_per_mol": 179.1, "log10_of_the_rate_per_second_in_pure_water": {"ωB97M-V": -8.6, "PBE0-D3(BJ)": -8.4, "r²SCAN-D4": -7.3, "LC-ωPBE-D3(BJ)": -8.8, "CCSD(T)": -10.5, "ωB97M-V in C-PCM": -9.4}}], "other_saddles_or_held_points": {"about": "These are the structures' own B3LYP-D4 energies, with no thermal terms, above the reactants' complex. None is on the paths above.", "list": [{"between": ["the products' complex", "an adduct"], "is_a_saddle": true, "energy_kJ_per_mol": 141.9, "changing_bonds_ang": ["Si–O 2.09", "Si–O 1.98", "O–H 1.04", "O–H 1.44", "O–H 1.51", "O–H 1.07"]}, {"between": ["the reactants' complex", "an adduct"], "is_a_saddle": true, "energy_kJ_per_mol": 146.4, "changing_bonds_ang": ["Si–O 1.85", "Si–O 1.94"]}, {"between": ["the products' complex", "an adduct"], "is_a_saddle": true, "energy_kJ_per_mol": 156.4, "changing_bonds_ang": ["Si–O 1.83", "O–H 1.26", "O–H 1.17"]}, {"between": ["the reactants' complex", "an adduct"], "is_a_saddle": true, "energy_kJ_per_mol": 156.5, "changing_bonds_ang": ["Si–O 1.83", "O–H 1.16", "O–H 1.26"]}]}, "starts_in_the_search": 8661, "series": ["Si–OH, with OH or CH₃ on the centre, in which what changes is the number of CH₃ groups on the centre", "Si(CH₃)₃–OH with each etchant"], "structures_ang": {"the separate cluster": ["C 0.911 1.222 0.912", "Si -0.200 0.143 -0.131", "C 0.673 -0.459 -1.662", "C -0.860 -1.277 0.886", "O -1.486 1.062 -0.714", "H 0.367 1.624 1.784", "H 1.302 2.073 0.330", "H 1.771 0.643 1.290", "H 1.034 0.386 -2.272", "H 1.545 -1.077 -1.388", "H 0.004 -1.074 -2.286", "H -1.527 -1.919 0.288", "H -0.032 -1.901 1.262", "H -1.428 -0.909 1.757", "H -2.073 1.462 -0.056"], "the reactants' complex": ["C 1.723 1.958 -1.544", "Si 0.292 1.392 -0.493", "C -1.008 2.720 -0.318", "C 0.878 0.835 1.192", "O -0.371 0.080 -1.311", "O 1.230 -2.114 -1.403", "O -1.503 -2.170 1.989", "O 1.022 -2.863 1.217", "O -2.602 -0.930 -0.169", "H 2.240 2.807 -1.067", "H 1.381 2.282 -2.540", "H 2.457 1.147 -1.680", "H -1.873 2.350 0.258", "H -0.599 3.596 0.213", "H -1.371 3.056 -1.303", "H 0.044 0.421 1.783", "H 1.654 0.058 1.106", "H 1.304 1.683 1.754", "H 0.631 -1.324 -1.445", "H -1.211 -0.283 -0.924", "H 0.849 -2.757 -2.020", "H -1.950 -2.996 2.226", "H -0.585 -2.439 1.725", "H 1.659 -2.300 1.684", "H 1.117 -2.614 0.262", "H -2.250 -1.383 0.641", "H -3.159 -0.211 0.165"], "saddle 1": ["C 0.423 -1.454 0.797", "Si -0.949 -0.343 0.165", "C -2.672 -1.037 0.316", "C -0.794 1.280 -0.764", "O -0.933 0.653 1.857", "O -0.671 -1.293 -1.704", "O 2.656 0.935 -0.166", "O 1.818 -0.531 -2.118", "O 1.342 1.761 1.792", "H 0.612 -2.315 0.141", "H 1.364 -0.902 0.927", "H 0.125 -1.837 1.786", "H -3.305 -0.685 -0.514", "H -2.646 -2.138 0.276", "H -3.151 -0.739 1.261", "H -1.061 2.140 -0.135", "H -1.476 1.264 -1.629", "H 0.224 1.436 -1.145", "H -1.007 0.119 2.666", "H -1.227 -0.948 -2.421", "H 0.281 -1.058 -1.954", "H 1.912 1.433 0.935", "H 3.289 1.604 -0.462", "H 2.437 -1.273 -2.174", "H 2.164 0.059 -1.340", "H -0.010 1.148 1.902", "H 1.254 2.721 1.703"], "the products' complex": ["C 0.581 -2.024 -2.141", "Si 0.001 -0.391 -1.459", "C 1.423 0.580 -0.733", "C -0.880 0.626 -2.754", "O 1.407 -0.044 2.960", "O -2.189 1.351 1.004", "O -1.087 -0.780 -0.237", "O -0.020 -2.108 1.879", "O -0.063 2.203 2.471", "H 1.317 -1.867 -2.947", "H 1.062 -2.632 -1.356", "H -0.260 -2.604 -2.556", "H 2.144 0.859 -1.520", "H 1.959 -0.010 0.027", "H 1.065 1.507 -0.256", "H -1.727 0.071 -3.190", "H -0.190 0.895 -3.572", "H -1.271 1.562 -2.321", "H 2.226 -0.010 2.442", "H -1.438 1.713 1.543", "H -2.398 2.047 0.361", "H 0.904 -0.812 2.587", "H -1.529 -0.006 0.204", "H -0.743 -2.411 2.450", "H -0.463 -1.672 1.106", "H 0.482 1.398 2.670", "H -0.311 2.560 3.337"]}, "run_times": ["search by a learned potential (OrbMol-v2) plus a model of solvation (27 atoms): 720 s on 32 vCPUs (Intel Xeon).", "convergence of saddles, with the descents to their ends, by B3LYP-D4 in C-PCM water, in PySCF, 7 runs (27 atoms): 406 to 1,151 s each on 8 vCPUs (AMD EPYC, Intel Xeon).", "relaxation of the lowest candidates by B3LYP-D4 in C-PCM water, in PySCF, 2 runs (27 atoms): 307 to 405 s each on 8 vCPUs (AMD EPYC, Intel Xeon).", "vibrations by B3LYP-D4 in C-PCM water, in PySCF, 3 runs (27 atoms): 662 to 747 s each on 16 vCPUs (AMD EPYC, Intel Xeon).", "def2-TZVPD single points in PySCF, in four functionals in SMD water, and in ωB97M-V also in C-PCM and a vacuum, 10 runs (3 to 27 atoms): 18 to 1,170 s each on 4 vCPUs (AMD EPYC).", "search by a learned potential (OrbMol-v2) plus a model of solvation, 2 runs (12 to 15 atoms): 20 to 287 s each on 16 vCPUs (AMD EPYC, Intel Xeon).", "relaxation of the lowest candidates by B3LYP-D4 in C-PCM water, in PySCF, 3 runs (3 to 15 atoms): 17 to 133 s each on 4 vCPUs (AMD EPYC).", "vibrations by B3LYP-D4 in C-PCM water, in PySCF, 3 runs (3 to 15 atoms): 7 to 264 s each on 4 vCPUs (AMD EPYC, Intel Xeon).", "search by a learned potential (OrbMol-v2) plus a model of solvation (3 atoms): 10 s on 4 vCPUs (AMD EPYC)."]}